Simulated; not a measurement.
{"series": "Adsorption of the fluoromethanes on bare rutile SnO₂(110)", "what_changes": "the number of F", "about": "These values are gathered from the members' own records, and the series may have further members that aren't given here. A pair of members is compared in the methods that have both. The methods disagree on it if two put it in opposite orders, each by more than any stated margin, and it's otherwise too close to tell if one is within that margin. Signs are counted likewise. A percentage is null where the mean size is within the margin. Agreement between methods doesn't show that they're right.", "quantities": [{"quantity": "adsorption energy, in eV", "methods_and_checks": ["Plane-wave PAW DFT, with one adsorbate in a periodic slab's cell. A learned potential proposed the poses, r²SCAN+rVV10 relaxed the best, and the other functionals took its lowest structure, which they relaxed again on metals and left as it was elsewhere, so another form may be lower in them. Each value is for the lowest structure found in which the adsorbate stays whole, counted from the clean slab and the free adsorbate, and is negative for binding. A member that reacted in every start, or in effect in its lowest structure, is missing. Reactions weren't searched for and no barrier was calculated, so a member with no remark on a lower product may be only metastable too. Members can also differ in their cell, as each one's coverage shows, and unlike surfaces in their slab's thickness and in how fully they're ended."], "members": [{"member": "CH4", "note": "0.8 per nm²; no bond to the surface", "r²SCAN+rVV10": -0.41, "rev-vdW-DF2": -0.29, "RPBE-D3": -0.25, "HSE06-D3": -0.41, "ωB97M-V": -0.44}, {"member": "CHF3", "note": "0.8 per nm²; F partly bonded to the surface's Sn at 2.43 Å; its class is unchecked against measurements", "r²SCAN+rVV10": -0.78, "rev-vdW-DF2": -0.54, "RPBE-D3": -0.38, "HSE06-D3": -0.61, "ωB97M-V": -0.81}, {"member": "CF4", "note": "0.8 per nm²; no bond to the surface; its class is unchecked against measurements", "r²SCAN+rVV10": -0.47, "rev-vdW-DF2": -0.28, "RPBE-D3": -0.14, "HSE06-D3": -0.32, "ωB97M-V": -0.48}], "agreement": {"margin": 0.05, "all methods": {"on_each_member's_sign": {"agree": 3, "disagree": 0}, "on_each_pair's_order": {"agree": 2, "disagree": 1}}, "rev-vdW-DF2 against r²SCAN+rVV10": {"on_each_member's_sign": {"agree": 3, "disagree": 0}, "on_each_pair's_order": {"agree": 2, "disagree": 0, "too_close_to_tell": 1}, "mean_difference": 0.183, "mean_absolute_difference_as_percent_of_the_mean_size": 33.1, "mean_absolute_difference_in_changes_between_members_as_percent_of_their_mean_size": 32.4}, "RPBE-D3 against r²SCAN+rVV10": {"on_each_member's_sign": {"agree": 3, "disagree": 0}, "on_each_pair's_order": {"agree": 2, "disagree": 1}, "mean_difference": 0.297, "mean_absolute_difference_as_percent_of_the_mean_size": 53.6, "mean_absolute_difference_in_changes_between_members_as_percent_of_their_mean_size": 64.9}, "HSE06-D3 against r²SCAN+rVV10": {"on_each_member's_sign": {"agree": 3, "disagree": 0}, "on_each_pair's_order": {"agree": 2, "disagree": 1}, "mean_difference": 0.107, "mean_absolute_difference_as_percent_of_the_mean_size": 19.3, "mean_absolute_difference_in_changes_between_members_as_percent_of_their_mean_size": 45.9}, "ωB97M-V against r²SCAN+rVV10": {"on_each_member's_sign": {"agree": 3, "disagree": 0}, "on_each_pair's_order": {"agree": 2, "disagree": 0, "too_close_to_tell": 1}, "mean_difference": -0.0233, "mean_absolute_difference_as_percent_of_the_mean_size": 4.2, "mean_absolute_difference_in_changes_between_members_as_percent_of_their_mean_size": 5.4}}}]}